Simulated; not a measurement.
{"series": "Local modes of C_Si–Ge_Si(0) across hosts", "what_changes": "the host", "about": "These values are gathered from the members' own records, and the series may have further members that aren't given here. A pair of members is compared in the methods that have both. The methods disagree on it if two put it in opposite orders, each by more than any stated margin, and it's otherwise too close to tell if one is within that margin. Signs are counted likewise. A percentage is null where the mean size is within the margin. Agreement between methods doesn't show that they're right.", "quantities": [{"quantity": "the harmonic wavenumber of the highest local vibrational mode of the defect's light atoms and their neighbours, in cm⁻¹", "methods_and_checks": ["Plane-wave PAW DFT in VASP, by finite displacements, in cells of 64 to 224 sites. Each method relaxes the defect itself, on one fixed lattice. A mode counts as local only outside the host's phonon bands, so a defect with none may still vibrate faster than one whose mode lies in a gap between them. Another method's value is for the mode that is highest in r²SCAN, though it may not be that method's own highest. It's r²SCAN's value times their ratio, which may be from a smaller cell or fewer k-points. A small v is a vacancy. For modes of heavier atoms, r²SCAN passed a check against 45 measured lines in semiconductors, with none in an oxide. It found no mode for one. Its harmonic values of the rest were 2.0% off on average and 9% at worst, and its changes between defects in one host were 8% off, with the right sign in 269 of the 270 that were over 3%. HSE06 was about 2% off, and PBEsol and RPBE 3 to 4% too low."], "members": [{"member": "4H-SiC", "note": "In r²SCAN it lies in the gap between the host's phonon bands, from 627 to 740 cm⁻¹. It's mostly a motion of the atoms about the light ones.", "r²SCAN": 715.0, "HSE06": 731.0, "PBEsol": 717.0, "RPBE": 717.0}, {"member": "α-quartz SiO₂", "note": "In r²SCAN it lies in the gap between the host's phonon bands, from 861 to 1062 cm⁻¹. The light atom with the largest share is C (40%), which is nearest to O at 1.38 Å and O at 1.39 Å.", "r²SCAN": 1029.0, "HSE06": 1060.0, "PBEsol": 1012.0, "RPBE": 983.0}, {"member": "β-Si₃N₄", "note": "In r²SCAN it lies in the gap between the host's phonon bands, from 735 to 854 cm⁻¹. It's mostly a motion of the atoms about the light ones.", "r²SCAN": 813.0, "HSE06": 823.0, "PBEsol": 810.0, "RPBE": 815.0}], "agreement": {"margin": 10.0, "all methods": {"on_each_member's_sign": {"agree": 3, "disagree": 0}, "on_each_pair's_order": {"agree": 3, "disagree": 0}}, "HSE06 against r²SCAN": {"on_each_member's_sign": {"agree": 3, "disagree": 0}, "on_each_pair's_order": {"agree": 3, "disagree": 0}, "mean_difference": 19.0, "mean_absolute_difference_as_percent_of_the_mean_size": 2.2, "mean_absolute_difference_in_changes_between_members_as_percent_of_their_mean_size": 6.7}, "PBEsol against r²SCAN": {"on_each_member's_sign": {"agree": 3, "disagree": 0}, "on_each_pair's_order": {"agree": 3, "disagree": 0}, "mean_difference": -6.0, "mean_absolute_difference_as_percent_of_the_mean_size": 0.9, "mean_absolute_difference_in_changes_between_members_as_percent_of_their_mean_size": 6.1}, "RPBE against r²SCAN": {"on_each_member's_sign": {"agree": 3, "disagree": 0}, "on_each_pair's_order": {"agree": 3, "disagree": 0}, "mean_difference": -14.0, "mean_absolute_difference_as_percent_of_the_mean_size": 2.0, "mean_absolute_difference_in_changes_between_members_as_percent_of_their_mean_size": 15.3}}}]}